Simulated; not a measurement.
{"series": "Selective deposition: each precursor on a layer of HexSH [hexanethiol] on bare Mo(110)", "what_changes": "the precursor", "about": "These values are gathered from the members' own records, and the series may have further members that aren't given here. A pair of members is compared in the methods that have both. The methods disagree on it if two put it in opposite orders, each by more than any stated margin, and it's otherwise too close to tell if one is within that margin. Signs are counted likewise. A percentage is null where the mean size is within the margin. Agreement between methods doesn't show that they're right.", "quantities": [{"quantity": "the whole precursor's adsorption energy on the full layer, in eV", "methods_and_checks": ["Plane-wave PAW DFT on slabs in the DFT code. Learned potentials proposed the structures, r²SCAN+rVV10 converged them, and any other method is a single point on those. Energies have no zero-point terms. Each member has the fastest of its searched reactions, by transition-state theory at 250 °C and 10 Pa, so the sort can change along the series. A product can fall back until its by-product leaves, or until a further step uses it up, which is assumed to take a second. An H atom that splits off an arriving molecule on a metal is assumed not to return. The layer is one packing in a small periodic cell, on an ideal slab, and a missing molecule repeats in every cell. A real layer has a range of gaps, and boundaries and dirt, and can spread aside to make room. A co-reactant can also change it, as by hydrolysing a silane's remaining ligands. So these numbers don't say whether a real film grows. No barrier in a layer has been checked against a measurement. Forty cases on layers were searched again, from another seed and with twice the effort. In r²SCAN+rVV10, 76 bound states moved by 0.06 eV on average (5% of the binding), and three were lower by 0.2 to 0.9 eV. 126 reactions' tops moved by 0.15 eV (13% of their mean distance from the gas's level): 12 were lower by 0.2 to 1.3 eV, and 14 higher by 0.2 to 1.0. So the fastest rate at 250 °C moved over a hundredfold on 17 of 75 faces. Both searches share their potentials and their rules for sites, and can miss the same path. These are calculated steps on ideal slabs, and no forecast of whether or where a film grows, even where the methods agree. A rule that we built on such steps called 22 of 50 published cases of selective deposition rightly (44%), where always saying “no selectivity” gets 25."], "members": [{"member": "Mo(CO)₆ [hexacarbonylmolybdenum]", "r²SCAN+rVV10": -0.38, "rev-vdW-DF2": -0.31, "optB88-vdW": -0.49}, {"member": "MoCl₅ [molybdenum pentachloride]", "note": "It's held by a transfer of charge, with no bond, and so this depends on its coverage.", "r²SCAN+rVV10": -1.46, "rev-vdW-DF2": -1.15, "optB88-vdW": -1.34}, {"member": "MoO₂Cl₂ [dichlorodioxomolybdenum]", "note": "It binds more strongly beyond a barrier to its entry.", "r²SCAN+rVV10": -0.69, "rev-vdW-DF2": -0.57, "optB88-vdW": -0.7}], "agreement": {"margin": 0.1, "all methods": {"on_each_member's_sign": {"agree": 3, "disagree": 0}, "on_each_pair's_order": {"agree": 3, "disagree": 0}}, "rev-vdW-DF2 against r²SCAN+rVV10": {"on_each_member's_sign": {"agree": 3, "disagree": 0}, "on_each_pair's_order": {"agree": 3, "disagree": 0}, "mean_difference": 0.167, "mean_absolute_difference_as_percent_of_the_mean_size": 19.8, "mean_absolute_difference_in_changes_between_members_as_percent_of_their_mean_size": 22.2}, "optB88-vdW against r²SCAN+rVV10": {"on_each_member's_sign": {"agree": 3, "disagree": 0}, "on_each_pair's_order": {"agree": 3, "disagree": 0}, "mean_difference": 0.0, "mean_absolute_difference_as_percent_of_the_mean_size": 9.5, "mean_absolute_difference_in_changes_between_members_as_percent_of_their_mean_size": 21.3}}}, {"quantity": "the energy of the fastest reaction's top on the full layer, from the reactants, in eV", "methods_and_checks": ["Plane-wave PAW DFT on slabs in the DFT code. Learned potentials proposed the structures, r²SCAN+rVV10 converged them, and any other method is a single point on those. Energies have no zero-point terms. Each member has the fastest of its searched reactions, by transition-state theory at 250 °C and 10 Pa, so the sort can change along the series. A product can fall back until its by-product leaves, or until a further step uses it up, which is assumed to take a second. An H atom that splits off an arriving molecule on a metal is assumed not to return. The layer is one packing in a small periodic cell, on an ideal slab, and a missing molecule repeats in every cell. A real layer has a range of gaps, and boundaries and dirt, and can spread aside to make room. A co-reactant can also change it, as by hydrolysing a silane's remaining ligands. So these numbers don't say whether a real film grows. No barrier in a layer has been checked against a measurement. Forty cases on layers were searched again, from another seed and with twice the effort. In r²SCAN+rVV10, 76 bound states moved by 0.06 eV on average (5% of the binding), and three were lower by 0.2 to 0.9 eV. 126 reactions' tops moved by 0.15 eV (13% of their mean distance from the gas's level): 12 were lower by 0.2 to 1.3 eV, and 14 higher by 0.2 to 1.0. So the fastest rate at 250 °C moved over a hundredfold on 17 of 75 faces. Both searches share their potentials and their rules for sites, and can miss the same path. These are calculated steps on ideal slabs, and no forecast of whether or where a film grows, even where the methods agree. A rule that we built on such steps called 22 of 50 published cases of selective deposition rightly (44%), where always saying “no selectivity” gets 25."], "members": [{"member": "Mo(CO)₆ [hexacarbonylmolybdenum]", "note": "Mo(CO)₆ → Mo(CO)₅* + CO*. Its top is a constrained structure, and no saddle. Somewhere on its path inhibitors have moved across the face, with no barrier calculated for that.", "r²SCAN+rVV10": 4.54, "rev-vdW-DF2": 5.01, "optB88-vdW": 4.83}, {"member": "MoCl₅ [molybdenum pentachloride]", "note": "[C₆H₁₃S]* + MoCl₅ → Cl* + [C₆H₁₃S]MoCl₄, where the inhibitor's group is in square brackets. Its top is a constrained structure, and no saddle.", "r²SCAN+rVV10": 0.67, "rev-vdW-DF2": 1.58, "optB88-vdW": 1.37}, {"member": "MoO₂Cl₂ [dichlorodioxomolybdenum]", "note": "MoO₂Cl₂ → MoO₂Cl₂*, between the inhibitors. Its top is a constrained structure, and no saddle. Somewhere on its path inhibitors have moved across the face, with no barrier calculated for that. Somewhere on its path other bonds changed too, or an inhibitor was pushed up.", "r²SCAN+rVV10": 1.14, "rev-vdW-DF2": 1.6, "optB88-vdW": 1.4}], "agreement": {"margin": 0.1, "all methods": {"on_each_member's_sign": {"agree": 3, "disagree": 0}, "on_each_pair's_order": {"agree": 2, "disagree": 0, "too_close_to_tell": 1}}, "rev-vdW-DF2 against r²SCAN+rVV10": {"on_each_member's_sign": {"agree": 3, "disagree": 0}, "on_each_pair's_order": {"agree": 2, "disagree": 0, "too_close_to_tell": 1}, "mean_difference": 0.613, "mean_absolute_difference_as_percent_of_the_mean_size": 29.0, "mean_absolute_difference_in_changes_between_members_as_percent_of_their_mean_size": 11.6}, "optB88-vdW against r²SCAN+rVV10": {"on_each_member's_sign": {"agree": 3, "disagree": 0}, "on_each_pair's_order": {"agree": 2, "disagree": 0, "too_close_to_tell": 1}, "mean_difference": 0.417, "mean_absolute_difference_as_percent_of_the_mean_size": 19.7, "mean_absolute_difference_in_changes_between_members_as_percent_of_their_mean_size": 11.4}}}, {"quantity": "the whole precursor's adsorption energy on the layer with one molecule missing, in eV", "methods_and_checks": ["Plane-wave PAW DFT on slabs in the DFT code. Learned potentials proposed the structures, r²SCAN+rVV10 converged them, and any other method is a single point on those. Energies have no zero-point terms. Each member has the fastest of its searched reactions, by transition-state theory at 250 °C and 10 Pa, so the sort can change along the series. A product can fall back until its by-product leaves, or until a further step uses it up, which is assumed to take a second. An H atom that splits off an arriving molecule on a metal is assumed not to return. The layer is one packing in a small periodic cell, on an ideal slab, and a missing molecule repeats in every cell. A real layer has a range of gaps, and boundaries and dirt, and can spread aside to make room. A co-reactant can also change it, as by hydrolysing a silane's remaining ligands. So these numbers don't say whether a real film grows. No barrier in a layer has been checked against a measurement. Forty cases on layers were searched again, from another seed and with twice the effort. In r²SCAN+rVV10, 76 bound states moved by 0.06 eV on average (5% of the binding), and three were lower by 0.2 to 0.9 eV. 126 reactions' tops moved by 0.15 eV (13% of their mean distance from the gas's level): 12 were lower by 0.2 to 1.3 eV, and 14 higher by 0.2 to 1.0. So the fastest rate at 250 °C moved over a hundredfold on 17 of 75 faces. Both searches share their potentials and their rules for sites, and can miss the same path. These are calculated steps on ideal slabs, and no forecast of whether or where a film grows, even where the methods agree. A rule that we built on such steps called 22 of 50 published cases of selective deposition rightly (44%), where always saying “no selectivity” gets 25."], "members": [{"member": "Mo(CO)₆ [hexacarbonylmolybdenum]", "r²SCAN+rVV10": -0.51, "rev-vdW-DF2": -0.22, "optB88-vdW": -0.46}, {"member": "MoCl₅ [molybdenum pentachloride]", "note": "It binds more strongly beyond a barrier to its entry. It's held by a transfer of charge, with no bond, and so this depends on its coverage.", "r²SCAN+rVV10": -1.8, "rev-vdW-DF2": -1.43, "optB88-vdW": -1.67}, {"member": "MoO₂Cl₂ [dichlorodioxomolybdenum]", "note": "It binds more strongly beyond a barrier to its entry. It's held by a transfer of charge, with no bond, and so this depends on its coverage.", "r²SCAN+rVV10": -0.9, "rev-vdW-DF2": -0.71, "optB88-vdW": -0.89}], "agreement": {"margin": 0.1, "all methods": {"on_each_member's_sign": {"agree": 3, "disagree": 0}, "on_each_pair's_order": {"agree": 3, "disagree": 0}}, "rev-vdW-DF2 against r²SCAN+rVV10": {"on_each_member's_sign": {"agree": 3, "disagree": 0}, "on_each_pair's_order": {"agree": 3, "disagree": 0}, "mean_difference": 0.283, "mean_absolute_difference_as_percent_of_the_mean_size": 26.5, "mean_absolute_difference_in_changes_between_members_as_percent_of_their_mean_size": 14.0}, "optB88-vdW against r²SCAN+rVV10": {"on_each_member's_sign": {"agree": 3, "disagree": 0}, "on_each_pair's_order": {"agree": 3, "disagree": 0}, "mean_difference": 0.0633, "mean_absolute_difference_as_percent_of_the_mean_size": 5.9, "mean_absolute_difference_in_changes_between_members_as_percent_of_their_mean_size": 9.3}}}, {"quantity": "the energy of the fastest reaction's top on the layer with one molecule missing, from the reactants, in eV", "methods_and_checks": ["Plane-wave PAW DFT on slabs in the DFT code. Learned potentials proposed the structures, r²SCAN+rVV10 converged them, and any other method is a single point on those. Energies have no zero-point terms. Each member has the fastest of its searched reactions, by transition-state theory at 250 °C and 10 Pa, so the sort can change along the series. A product can fall back until its by-product leaves, or until a further step uses it up, which is assumed to take a second. An H atom that splits off an arriving molecule on a metal is assumed not to return. The layer is one packing in a small periodic cell, on an ideal slab, and a missing molecule repeats in every cell. A real layer has a range of gaps, and boundaries and dirt, and can spread aside to make room. A co-reactant can also change it, as by hydrolysing a silane's remaining ligands. So these numbers don't say whether a real film grows. No barrier in a layer has been checked against a measurement. Forty cases on layers were searched again, from another seed and with twice the effort. In r²SCAN+rVV10, 76 bound states moved by 0.06 eV on average (5% of the binding), and three were lower by 0.2 to 0.9 eV. 126 reactions' tops moved by 0.15 eV (13% of their mean distance from the gas's level): 12 were lower by 0.2 to 1.3 eV, and 14 higher by 0.2 to 1.0. So the fastest rate at 250 °C moved over a hundredfold on 17 of 75 faces. Both searches share their potentials and their rules for sites, and can miss the same path. These are calculated steps on ideal slabs, and no forecast of whether or where a film grows, even where the methods agree. A rule that we built on such steps called 22 of 50 published cases of selective deposition rightly (44%), where always saying “no selectivity” gets 25."], "members": [{"member": "Mo(CO)₆ [hexacarbonylmolybdenum]", "note": "Mo(CO)₆ → Mo(CO)₅* + CO*. Its top is a constrained structure, and no saddle.", "r²SCAN+rVV10": 1.34, "rev-vdW-DF2": 1.79, "optB88-vdW": 1.53}, {"member": "MoCl₅ [molybdenum pentachloride]", "note": "MoCl₅ → MoCl₅*, between the inhibitors. Its top is a constrained structure, and no saddle. Somewhere on its path inhibitors have moved across the face, with no barrier calculated for that.", "r²SCAN+rVV10": -1.22, "rev-vdW-DF2": -0.69, "optB88-vdW": -1.01}, {"member": "MoO₂Cl₂ [dichlorodioxomolybdenum]", "note": "MoO₂Cl₂ → MoOCl₂* + O*. Its top is a constrained structure, and no saddle. Somewhere on its path inhibitors have moved across the face, with no barrier calculated for that.", "r²SCAN+rVV10": -0.4, "rev-vdW-DF2": -0.11, "optB88-vdW": -0.38}], "agreement": {"margin": 0.1, "all methods": {"on_each_member's_sign": {"agree": 3, "disagree": 0}, "on_each_pair's_order": {"agree": 3, "disagree": 0}}, "rev-vdW-DF2 against r²SCAN+rVV10": {"on_each_member's_sign": {"agree": 3, "disagree": 0}, "on_each_pair's_order": {"agree": 3, "disagree": 0}, "mean_difference": 0.423, "mean_absolute_difference_as_percent_of_the_mean_size": 42.9, "mean_absolute_difference_in_changes_between_members_as_percent_of_their_mean_size": 9.4}, "optB88-vdW against r²SCAN+rVV10": {"on_each_member's_sign": {"agree": 3, "disagree": 0}, "on_each_pair's_order": {"agree": 3, "disagree": 0}, "mean_difference": 0.14, "mean_absolute_difference_as_percent_of_the_mean_size": 14.2, "mean_absolute_difference_in_changes_between_members_as_percent_of_their_mean_size": 7.4}}}]}